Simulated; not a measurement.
{"formula": "Gd2CdS4", "space_group": "Fd-3m", "property": "magnetic ground state among collinear orders", "method": {"name": "r²SCAN+rVV10", "program": "dft", "known_error": "On compounds whose moments are Gd's in our tests, it told rightly whether a magnet has a net moment or is an antiferromagnet in 74 of 88, and gave a net moment to 14 of the 68 antiferromagnets. Its competing phases and elements may have used any of our builds. Put on one zero, their energies agreed within 0.13 meV per atom in nine of ten, but about one magnetic run in fifty ended in another state."}, "notes": ["The moments are spins alone, and a site's is that within a sphere whose radius is about 0.4 of its atom's shortest bond.", "The gap in r²SCAN+rVV10 is typically 20 to 30% too narrow, by our tests."], "caution": "Some of these results are doubtful; see the notes after them.", "values": {"magnetic_order": "antiferromagnetic", "kind_of_order_is_decided_in_this_method": true, "net_moment_μB_per_formula_unit": 0.0, "site_moments_μB": {"Gd": [6.96, -6.96]}, "list_of_orders": [{"order": "the ground state's order (spins opposed in 2/3 of the Gd–Gd pairs at 3.99 Å and 2/3 at 6.92 Å)", "energy_meV_per_magnetic_atom": -2.2}, {"order": "spins opposed in 2/3 of the Gd–Gd pairs at 3.99 Å and 1/3 at 6.92 Å", "energy_meV_per_magnetic_atom": -2.1}, {"order": "spins opposed in half of the Gd–Gd pairs at 3.99 Å and half at 6.92 Å", "energy_meV_per_magnetic_atom": -1.7}, {"order": "spins opposed in 1/3 of the Gd–Gd pairs at 3.99 Å and 2/3 at 6.92 Å", "energy_meV_per_magnetic_atom": -1.2}, {"order": "parallel spins", "energy_meV_per_magnetic_atom": 0}]}, "structure": {"origin_choice": 2, "cell": {"a": 11.294}, "sites": [["Gd", "16c", 0, 0, 0], ["Cd", "8b", 0.375, 0.375, 0.375], ["S", "32e", 0.244, 0.244, 0.244]], "relaxed_in": "r²SCAN+rVV10", "starting_structure": "a guess, made by putting other elements into another crystal's structure, and relaxing or resizing it with learned potentials"}, "ground_state": {"method": "r²SCAN+rVV10", "program": "dft", "energy_above_hull_meV_per_atom": 42}, "notes_on_the_results": {"notes": ["By their coarse meshes of k-points, the list's energies can be several meV off.", "Learned potentials relaxed some other structures of this formula and put them higher, and DFT didn't calculate them, so one may still be lower.", "Spins are opposed in 2/3 of the Gd–Gd pairs at 3.99 Å. The spins form alternating (100) layers, 2.8 Å apart.", "This is the lowest state found from five collinear starts. The list's distances and energies, per Gd, are from rougher runs with fewer k-points, on the structure relaxed from parallel spins. With the full k-points, and relaxed only where that promised a gain, this state lies 2.0 meV per Gd below parallel spins. Relaxing this order promised next to no gain, so its structure is the one to which the parallel start relaxed."]}}